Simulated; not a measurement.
{"formula": "CaPdF5", "space_group": "C2/c", "property": "effective masses", "method": {"name": "r²SCAN without spin–orbit coupling or phonons, as the bare bands' conductivity masses, averaged over each edge's carriers at 300 K", "program": "The DFT code and BoltzTraP2 26.3.1", "known_error": "We have no test on magnets, whose masses depend strongly on the functional."}, "notes": ["A carrier's mass is the harmonic mean over directions.", "The distance to the next band is the least at one k-point, among the states within 0.1 eV of the edge.", "The moments are held in their order, which a real crystal may have lost at 300 K. Another order, even of nearly the same energy, can halve or double a heavy mass.", "Values are capped at 50 mₑ. A heavier mass is only rough, and the interpolation's noise can make it far too light.", "Coordinates of k are in the reciprocal axes of the conventional cell.", "The remaining notes are on the crystal's structure and ground state.", "r²SCAN can choose the wrong magnetic order, or give one to a crystal that really has none."], "caution": "Some of these results are doubtful; see the notes after them.", "values": {"electron_mass_mₑ": 3.0, "electron_masses_by_direction_mₑ": {"along b": 1.4, "at 7° from the normal to the bc plane": 5.5, "at 7° from c": 9.2}, "electron_density_of_states_mass_mₑ": 3.5, "effective_density_of_conduction_states_at_300_K_per_cm3": 1.7e+20, "conduction_bottom_at": "zone-boundary point k = (1, 0, 0)", "distance_to_the_next_conduction_band_of_its_spin_eV": 0.25, "hole_mass_mₑ": 1.4, "hole_masses_by_direction_mₑ": {"along c": 0.52, "along b": 4.2, "normal to the bc plane": "over 50"}, "hole_density_of_states_mass_mₑ": 5.1, "effective_density_of_valence_states_at_300_K_per_cm3": 2.8e+20, "valence_top_at": "zone-boundary point k = (0.5, 0.5, −0.5)", "distance_to_the_next_valence_band_of_its_spin_eV": 0.95}, "structure": {"cell": {"a": 9.207, "b": 6.43, "c": 8.121, "beta": 116.32}, "sites": [["Ca", "4e", 0, 0.4574, 0.25], ["Pd", "4a", 0, 0, 0], ["F", "4e", 0, 0.0972, 0.25], ["F", "8f", 0.0082, 0.3055, 0.972], ["F", "8f", 0.2338, 0.0145, 0.6202]], "relaxed_in": "r²SCAN", "starting_structure": "a guess, made by putting other elements into another crystal's structure, and relaxing or resizing it with learned potentials"}, "ground_state": {"method": "r²SCAN", "program": "dft", "energy_above_hull_meV_per_atom": 23, "magnetic_order": "antiferromagnetic"}, "notes_on_the_results": {"notes": ["Holes, whose edge lies at the zone-boundary point k = (0.5, 0.5, −0.5): 0.52 mₑ along c, 4.16 along b and 300 normal to the bc plane, with a harmonic mean of 1.38. Their density-of-states mass, with all bands and valleys, is 5.05 mₑ. At the edge's own wavevector, the next band of its spin lies 1.12 eV lower. Among the states within 0.1 eV of the edge, that vertical distance falls to about 0.95 eV.", "The gap of these bands, 1.03 eV, is well under HSE06's, 2.76, so their edges may be other states than the real ones, or have other shapes.", "The remaining notes are on the crystal's structure and ground state.", "Without a U, the gap in r²SCAN of a compound with moments on an open d shell can be several times too narrow."]}, "run_times": {"this_property": ["r²SCAN single point with band energies, 5 runs (14 atoms, 189 k-points, spin-polarised): from 31 s (bands at 133 k-points) to 52 s (bands at 266 k-points) on 16 vCPUs (AMD EPYC), summing to 3.4 min.", "BoltzTraP2, band interpolation and Boltzmann transport (14 atoms, 6 bands, 654 irreducible k-points): 13 s on 4 vCPUs (AMD EPYC).", "Together these used 55 vCPU-minutes."]}}